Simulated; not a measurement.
{"material": "P6₃/mmc Pt₂B(0001) on P4₂/nmc HfO₂(001)", "family": "metals on semiconductors and insulators", "design": {"substrate": "HfO2 P4_2/nmc", "film": "Pt2B", "fit": 1}, "method": "One abrupt interface between two stoichiometric slabs in vacuum, at 0 K, with the film strained to the substrate. Indices are on the axes of each space group's standard setting. Each crystal was relaxed beforehand in r²SCAN+rVV10 in VASP. The learned potential PET-MAD ranked its faces and endings, and with D3 chose the arrangement, and but for magnetic metals and some other magnets set the film's thinning and inner displacements and each slab's far face, which DFT holds as they are. r²SCAN+rVV10 in our DFT code (PAW, 480 eV, dipole correction) relaxed up to 6 Å on each side of the interface, and the same atoms of each slab alone, for up to three pairs of endings. The values are those of the pair with the highest work of separation less the cost of its two cuts, which is the potential's less what the bare slabs gain in DFT. Band edges are those of the unstrained bulk crystals in HSE06, plus any spin–orbit shift from r²SCAN in VASP, lined up by the atoms' potentials in each slab's middle, and followed to the interface along any field there.", "check_against_measurements": {"summary": "The barriers were compared with published measurements on 249 pairs, whatever face was measured and with a pair's two barriers related by its measured gap, and were 0.45 eV off for electrons and 0.53 for holes (root mean square), with the largest misses on wide gaps. Their differences between two substrates under one metal beat predicting none, though for electrons only narrowly without the gaps of over 5 eV, but those between two metals on one substrate didn't: they were 0.44 eV off against 0.38, though 70% of those measured at 0.2 eV or more had the right sign. The works were compared with those of 62 pairs, mostly from liquid drops on ceramics or glass and then raised by 28% (the median by which the solid metals' calculated surface energies exceed their liquids' measured surface tensions), and were 0.76 J/m² too high on average, most of all on nitrides, SiC and diamond, and their differences were worse than predicting none (1.04 against 0.54 J/m²). The dipole is unchecked. Where two metals' barriers were calculated to differ by 0.65 eV or more, the measured difference was typically a third of that, so a ranking of metals is the calculation's, and may not hold in real contacts. The 25 electron barriers that were calculated at 0.6 eV or less, with 1.5 eV or more for holes, were 0.5 eV too low on average. About a fifth of the library was added after this comparison: most of its magnets, ordered alloys and semimetals, every crystal of over 24 atoms, and those with Pr, Nd or a noble gas. Eleven electron barriers with those metals, seven of them Cr's, were then 0.77 eV off, or 0.43 without Cr on BN, which was 2.2 eV too low. Three more were stopped unfinished.", "properties": {"electron barrier": {"bar": "missed, with an error in a change of substrate of 0.63 eV, against a bar of 0.40 and 1.31 for predicting no change", "least_change_taken_as_resolved": "0.65 eV"}, "hole barrier": {"bar": "missed, with an error in a change of substrate of 0.80 eV, against a bar of 0.40 and 1.71 for predicting no change", "least_change_taken_as_resolved": "0.8 eV"}}, "failed": {"a barrier's change between two metals on one substrate": "an error of 0.44 eV, against a bar of 0.40 and 0.38 for predicting no change", "work of separation": "an error in a change of 1.04 J/m², against a bar of 0.45 and 0.54 for predicting no change"}}, "known_limit": "Against measurements of liquid metals on crystals with a gap, this method's works of separation did worse than predicting no change. They are those of ideal, clean faces, and can be many times the measured ones, above all on diamond, SiC and nitrides.", "warnings": ["Nothing tests how far the two crystals would react in time, or whether this interface could be grown. Other faces, endings or oxygen contents can give very different values."], "substrate": {"formula": "HfO2", "space_group": "P4_2/nmc", "lattice_lengths_A": [3.564, 3.564, 5.152], "face": "(001)", "cells_in_the_ending": 1, "outer_planes_before_relaxing": "O, Hf at 1.0 Å, O at 2.1 Å, O at 2.6 Å", "on_the_relaxed_bare_face": "each element's outermost atom lies at a depth of 0.0 Å for O and 0.9 Å for Hf", "hse06_gap_eV": 6.3, "r2scan_rvv10_gap_without_spin_orbit_coupling_eV": 5.16, "spin_orbit_coupling_included": true, "bare_ionisation_energy_eV": 9.08, "bare_electron_affinity_eV": 2.77}, "film": {"formula": "Pt2B", "space_group": "P6_3/mmc", "lattice_lengths_A": [2.923, 2.923, 10.326], "face": "(0001)", "cells_in_the_ending": 1, "outer_planes_before_relaxing": "Pt, B at 1.4 Å, Pt at 2.8 Å", "on_the_relaxed_bare_face": "each element's outermost atom lies at a depth of 0.0 Å for Pt and 1.3 Å for B", "note": "The lattice lengths are the unstrained crystal's, and the bare levels the strained film's.", "bare_work_function_eV": 5.38}, "fit": "5 cells of Pt₂B(0001) on 3 of HfO₂(001), with [1-100] along [110], in 38.1 Å² and 108 atoms; the film is strained by +3.5% and −0.4% in the plane and −1.2% along its normal", "values": {"electron_barrier_eV": 2.08, "hole_barrier_eV": 4.23, "work_of_separation_J_per_m2": 1.44, "shortest_distance_across_A": 2.09, "interface_dipole_eV": 0.53}, "standard_errors": {}, "definitions": {"electron_barrier_eV": "The substrate's conduction edge less the Fermi level.", "hole_barrier_eV": "The Fermi level less the substrate's valence edge.", "work_of_separation_J_per_m2": "The energy to part the interface into two relaxed slabs, with the film still strained.", "shortest_distance_across_A": "The shortest distance between an atom of the substrate and one of the film.", "interface_dipole_eV": "How far joining raises the film's levels against the substrate's, from where a common vacuum level puts them."}, "search": ["the learned potential PET-MAD, with D3's dispersion, relaxed 32 placings, and has a work of separation of 1.30 J/m² for this one", "HfO₂ ends, before relaxing and in one cell of its face, in O, Hf at 1.0 Å, O at 2.1 Å, O at 2.6 Å", "Pt₂B ends, before relaxing and in one cell of its face, in Pt, B at 1.4 Å, Pt at 2.8 Å"], "other_endings": [], "bonding": "shortest distance across 2.09 Å (Pt–O, the film's atom first); contacts within 1.17 times their covalent radii and 0.7 Å of both atoms' shortest: Pt–O 7.9 per nm² at 2.09–2.14 Å, Pt–Hf 5.2 per nm² at 2.94–2.96 Å", "structure": {"cell_A": [[3.564, 3.564, 0.0], [-7.128, 3.564, 0.0], [0.0, 0.0, 46.08]], "symbols": "O Hf O O Hf O O Hf O O Hf O O Hf O O Hf O O Hf O O Hf O O Hf O O Hf O O Hf O O Hf O O Hf O O Hf O O Hf O O Hf O O Hf O O Hf O O Hf O O Hf O O Hf O Pt B Pt Pt B Pt Pt B Pt Pt B Pt Pt B Pt Pt B Pt Pt B Pt Pt B Pt Pt B Pt Pt B Pt Pt B Pt Pt B Pt Pt B Pt Pt B Pt Pt B Pt", "substrate_atoms": 63, "positions_from_the_learned_potential_A": [[-1.81, 3.57, 6.8], [-1.8, 5.35, 7.74], [-3.59, 5.36, 8.68], [-1.8, 3.57, 9.41], [-3.59, 3.56, 10.38], [-3.57, 5.35, 11.38], [-1.78, 3.56, 11.98], [-1.78, 5.35, 12.99], [-3.56, 5.35, 14.03], [-1.78, 3.56, 14.53], [-3.56, 3.56, 15.57], [-3.56, 5.35, 16.61], [-1.78, 3.56, 17.11], [-1.78, 5.35, 18.14], [-3.58, 5.33, 19.21], [-1.78, 3.62, 19.8], [-3.57, 3.52, 20.7], [-4.04, 5.2, 21.72], [-2.0, 3.69, 22.6], [-1.98, 5.29, 23.8], [-3.96, 5.48, 24.36], [-5.37, 3.57, 6.8], [1.76, 1.79, 7.74], [-0.02, 1.79, 8.68], [-5.37, 3.57, 9.41], [3.54, 3.56, 10.38], [-0.0, 1.78, 11.38], [-5.34, 3.56, 11.98], [1.78, 1.78, 12.99], [0.0, 1.78, 14.03], [-5.35, 3.56, 14.53], [0.0, 0.0, 15.57], [0.0, 1.78, 16.61], [-5.35, 3.56, 17.11], [1.78, 1.78, 18.14], [0.02, 1.94, 19.16], [-5.42, 3.53, 19.8], [-3.61, 6.97, 20.81], [-0.18, 1.75, 21.73], [-5.72, 3.33, 22.6], [1.53, 1.69, 23.25], [-0.21, 1.75, 24.3], [1.76, 3.57, 6.8], [-1.8, 1.79, 7.74], [-0.02, 5.36, 8.68], [1.76, 3.57, 9.41], [-0.02, 3.56, 10.38], [-0.0, 5.35, 11.38], [1.78, 3.56, 11.98], [-1.78, 1.78, 12.99], [-0.0, 5.35, 14.03], [1.78, 3.56, 14.53], [0.0, 3.56, 15.57], [-0.0, 5.35, 16.61], [1.78, 3.56, 17.11], [-1.78, 1.78, 18.14], [-3.56, 1.82, 19.18], [1.82, 3.65, 19.73], [0.05, 3.55, 20.7], [-3.54, 1.79, 21.73], [1.59, 3.51, 22.38], [-1.94, 1.78, 23.24], [-0.01, 5.08, 24.36], [-4.49, 6.0, 39.28], [1.01, 2.95, 37.98], [-4.48, 6.02, 36.54], [1.02, 2.97, 34.2], [-4.46, 6.04, 32.84], [1.02, 2.97, 31.47], [-4.47, 6.02, 29.08], [1.04, 2.98, 27.71], [-4.45, 5.92, 26.4], [0.5, 4.58, 39.28], [-1.13, 5.09, 37.98], [0.51, 4.6, 36.54], [-1.11, 5.11, 34.2], [0.53, 4.61, 32.84], [-1.12, 5.11, 31.47], [0.49, 4.59, 29.09], [-1.19, 5.1, 27.85], [0.48, 4.65, 26.4], [-0.21, 1.73, 39.28], [-1.85, 2.23, 37.98], [-0.2, 1.75, 36.54], [-1.83, 2.26, 34.2], [-0.19, 1.76, 32.84], [-1.83, 2.26, 31.47], [-0.19, 1.76, 29.09], [-1.84, 2.23, 27.8], [-0.2, 1.73, 26.41], [-5.2, 3.15, 39.28], [-6.84, 3.66, 37.98], [-5.19, 3.17, 36.54], [-6.82, 3.69, 34.2], [-5.18, 3.19, 32.84], [-6.82, 3.69, 31.47], [-5.21, 3.18, 29.2], [-6.84, 3.68, 27.79], [-5.26, 3.11, 26.47], [-2.35, 3.87, 39.28], [-3.98, 4.37, 37.98], [-2.34, 3.88, 36.54], [-3.97, 4.4, 34.2], [-2.33, 3.9, 32.84], [-3.97, 4.4, 31.47], [-2.36, 3.85, 29.2], [-3.97, 4.32, 27.81], [-2.31, 3.89, 26.48]], "relaxed_positions_A": [[-1.81, 3.57, 6.8], [-1.8, 5.35, 7.74], [-3.59, 5.36, 8.68], [-1.8, 3.57, 9.41], [-3.59, 3.56, 10.38], [-3.57, 5.35, 11.38], [-1.78, 3.56, 11.98], [-1.78, 5.35, 12.99], [-3.56, 5.35, 14.03], [-1.78, 3.56, 14.53], [-3.56, 3.56, 15.57], [-3.56, 5.35, 16.61], [-1.78, 3.56, 17.11], [-1.78, 5.35, 18.14], [-3.59, 5.29, 19.17], [-1.77, 3.62, 19.78], [-3.57, 3.52, 20.7], [-4.1, 5.19, 21.67], [-2.05, 3.7, 22.56], [-2.0, 5.27, 23.85], [-3.99, 5.57, 24.3], [-5.37, 3.57, 6.8], [1.76, 1.79, 7.74], [-0.02, 1.79, 8.68], [-5.37, 3.57, 9.41], [3.54, 3.56, 10.38], [-0.0, 1.78, 11.38], [-5.34, 3.56, 11.98], [1.78, 1.78, 12.99], [0.0, 1.78, 14.03], [-5.35, 3.56, 14.53], [0.0, 0.0, 15.57], [0.0, 1.78, 16.61], [-5.35, 3.56, 17.11], [1.78, 1.78, 18.14], [0.02, 1.93, 19.13], [-5.43, 3.49, 19.78], [-3.62, 6.97, 20.85], [-0.18, 1.75, 21.71], [-5.73, 3.31, 22.58], [1.51, 1.67, 23.25], [-0.24, 1.76, 24.27], [1.76, 3.57, 6.8], [-1.8, 1.79, 7.74], [-0.02, 5.36, 8.68], [1.76, 3.57, 9.41], [-0.02, 3.56, 10.38], [-0.0, 5.35, 11.38], [1.78, 3.56, 11.98], [-1.78, 1.78, 12.99], [0.0, 5.35, 14.03], [1.78, 3.56, 14.53], [0.0, 3.56, 15.57], [0.0, 5.35, 16.61], [1.78, 3.56, 17.11], [-1.78, 1.78, 18.14], [-3.56, 1.83, 19.14], [1.83, 3.64, 19.71], [0.06, 3.55, 20.71], [-3.53, 1.78, 21.69], [1.59, 3.51, 22.37], [-1.97, 1.8, 23.24], [-0.02, 4.98, 24.31], [-4.48, 6.0, 39.25], [1.01, 2.94, 37.95], [-4.47, 6.02, 36.51], [1.03, 2.97, 34.17], [-4.46, 6.03, 32.81], [1.03, 2.97, 31.44], [-4.48, 6.01, 29.04], [1.03, 2.96, 27.67], [-4.44, 5.91, 26.36], [0.51, 4.57, 39.25], [-1.13, 5.08, 37.95], [0.52, 4.59, 36.51], [-1.11, 5.11, 34.17], [0.53, 4.61, 32.81], [-1.11, 5.11, 31.44], [0.48, 4.56, 29.05], [-1.19, 5.09, 27.84], [0.48, 4.67, 26.36], [-0.21, 1.72, 39.25], [-1.84, 2.23, 37.95], [-0.19, 1.74, 36.51], [-1.82, 2.26, 34.17], [-0.18, 1.76, 32.81], [-1.82, 2.25, 31.44], [-0.19, 1.75, 29.04], [-1.85, 2.22, 27.8], [-0.2, 1.74, 26.36], [-5.2, 3.15, 39.25], [-6.83, 3.65, 37.95], [-5.18, 3.17, 36.51], [-6.81, 3.68, 34.17], [-5.17, 3.18, 32.81], [-6.81, 3.68, 31.44], [-5.21, 3.16, 29.15], [-6.84, 3.66, 27.77], [-5.26, 3.13, 26.42], [-2.34, 3.86, 39.25], [-3.98, 4.37, 37.95], [-2.33, 3.88, 36.51], [-3.96, 4.39, 34.17], [-2.32, 3.9, 32.81], [-3.96, 4.39, 31.44], [-2.38, 3.84, 29.15], [-3.98, 4.3, 27.78], [-2.3, 3.89, 26.42]], "largest_force_eV_per_A": 0.048}, "run_times": ["structure search with the learned potential PET-MAD and D3 (108 atoms): 186 s on 16 vCPUs (AMD EPYC).", "r²SCAN+rVV10 potentials and edges of a bulk crystal in our DFT code (6 atoms): 4 s on 16 vCPUs (AMD EPYC).", "HSE06 band edges of a bulk crystal in our DFT code (6 atoms): 7 s on 16 vCPUs (AMD EPYC).", "r²SCAN+rVV10 relaxation of a slab in our DFT code, 3 runs (45 to 108 atoms): 52 to 314 s each on 16 vCPUs (Intel Xeon).", "r²SCAN+rVV10 single point of a slab in our DFT code, 3 runs (45 to 108 atoms): 82 to 708 s each on 16 vCPUs (Intel Xeon)."]}